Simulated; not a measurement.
{"series": "added X (3.5 per nm², or 1 for each (1×1) cell of the unreconstructed face), on bare NiSi(010), in the setting Pnma, whose b is the shortest axis", "what_changes": "the halogen X", "about": "These values are gathered from the members' own records, and the series may have further members that aren't given here. A pair of members is compared in the methods that have both. The methods disagree on it if two put it in opposite orders, each by more than any stated margin, and it's otherwise too close to tell if one is within that margin. Signs are counted likewise. A percentage is null where the mean size is within the margin. Agreement between methods doesn't show that they're right.", "quantities": [{"quantity": "the mean energy of 1/2 X₂(g) → X(surface), in eV", "methods_and_checks": ["r²SCAN+rVV10, on the lowest structures that a search on learned potentials and DFT's relaxations found. A mean or a change counts from the starting surface. RPBE and rev-vdW-DF2 are single points on the r²SCAN+rVV10 structures and lattice, and of those only rev-vdW-DF2 has dispersion. The cell keeps the untreated lattice, so a modified layer can be strained. Energies have no zero-point, thermal or spin–orbit terms, and none is a barrier. These values haven't been checked against measurements. "], "members": [{"member": "F", "note": "The added atoms lie on the surface, and break none of its back bonds. Its own record lists a doubt.", "r²SCAN+rVV10": -4.66, "RPBE": -4.12, "rev-vdW-DF2": -4.36}, {"member": "Cl", "note": "The added atoms lie on the surface, and break none of its back bonds. Its own record lists a doubt.", "r²SCAN+rVV10": -2.48, "RPBE": -1.93, "rev-vdW-DF2": -2.23}, {"member": "Br", "note": "The added atoms lie on the surface, and break none of its back bonds. These changes count from a shifted, turned or mirrored copy of the starting surface, which is nearer to this structure. Its own record lists a doubt.", "r²SCAN+rVV10": -2.1, "RPBE": -1.52, "rev-vdW-DF2": -1.86}, {"member": "I", "note": "Back bonds broken in the cell: 2. Added atoms that lie beneath a neighbour: 0. A structure with no broken back bond, and no added atom beneath a neighbour, is within 0.01 eV for each added atom, which is too near to rank. Its own record lists a doubt.", "r²SCAN+rVV10": -1.73, "RPBE": -0.98, "rev-vdW-DF2": -1.54}], "agreement": {"margin": 0.03, "all methods": {"on_each_member's_sign": {"agree": 4, "disagree": 0}, "on_each_pair's_order": {"agree": 6, "disagree": 0}}, "RPBE against r²SCAN+rVV10": {"on_each_member's_sign": {"agree": 4, "disagree": 0}, "on_each_pair's_order": {"agree": 6, "disagree": 0}, "mean_difference": 0.605, "mean_absolute_difference_as_percent_of_the_mean_size": 22.1, "mean_absolute_difference_in_changes_between_members_as_percent_of_their_mean_size": 7.2}, "rev-vdW-DF2 against r²SCAN+rVV10": {"on_each_member's_sign": {"agree": 4, "disagree": 0}, "on_each_pair's_order": {"agree": 6, "disagree": 0}, "mean_difference": 0.245, "mean_absolute_difference_as_percent_of_the_mean_size": 8.9, "mean_absolute_difference_in_changes_between_members_as_percent_of_their_mean_size": 3.7}}}, {"quantity": "the change of the work function, in eV", "methods_and_checks": [{"for": ["F", "Cl", "Br"], "about": "r²SCAN+rVV10, on the lowest structures that a search on learned potentials and DFT's relaxations found. A mean or a change counts from the starting surface. RPBE and rev-vdW-DF2 are single points on the r²SCAN+rVV10 structures and lattice, and of those only rev-vdW-DF2 has dispersion. The cell keeps the untreated lattice, so a modified layer can be strained. Energies have no zero-point, thermal or spin–orbit terms, and none is a barrier. These values haven't been checked against measurements. "}, {"for": ["I"], "about": "r²SCAN+rVV10, on the lowest structures that a search on learned potentials and DFT's relaxations found. A mean or a change counts from the starting surface. RPBE and rev-vdW-DF2 are single points on the r²SCAN+rVV10 structures and lattice, and of those only rev-vdW-DF2 has dispersion. The cell keeps the untreated lattice, so a modified layer can be strained. Energies have no zero-point, thermal or spin–orbit terms, and none is a barrier. These values haven't been checked against measurements. A rebuilt layer's shift of levels depends on the structure that its search ended in, which all the methods share. In 76 such layers a second search moved it by a mean 22% (0.24 eV) in r²SCAN+rVV10, and by up to 2 eV, with a change of sign. It moved 78 plain overlayers' shifts by a mean 4%, and seven of those by 0.05 to 0.5 eV."}], "members": [{"member": "F", "note": "Its own record lists a doubt.", "r²SCAN+rVV10": 0.76, "RPBE": 0.75, "rev-vdW-DF2": 0.76}, {"member": "Cl", "note": "Its own record lists a doubt.", "r²SCAN+rVV10": 0.53, "RPBE": 0.54, "rev-vdW-DF2": 0.52}, {"member": "Br", "note": "Its own record lists a doubt.", "r²SCAN+rVV10": 0.39, "RPBE": 0.39, "rev-vdW-DF2": 0.36}, {"member": "I", "note": "Its own record lists a doubt.", "r²SCAN+rVV10": -0.15, "RPBE": -0.12, "rev-vdW-DF2": -0.15}], "agreement": {"margin": 0.03, "all methods": {"on_each_member's_sign": {"agree": 4, "disagree": 0}, "on_each_pair's_order": {"agree": 6, "disagree": 0}}, "RPBE against r²SCAN+rVV10": {"on_each_member's_sign": {"agree": 4, "disagree": 0}, "on_each_pair's_order": {"agree": 6, "disagree": 0}, "mean_difference": 0.0075, "mean_absolute_difference_as_percent_of_the_mean_size": 2.7, "mean_absolute_difference_in_changes_between_members_as_percent_of_their_mean_size": 4.5}, "rev-vdW-DF2 against r²SCAN+rVV10": {"on_each_member's_sign": {"agree": 4, "disagree": 0}, "on_each_pair's_order": {"agree": 6, "disagree": 0}, "mean_difference": -0.01, "mean_absolute_difference_as_percent_of_the_mean_size": 2.2, "mean_absolute_difference_in_changes_between_members_as_percent_of_their_mean_size": 3.5}}}, {"quantity": "the energy to take off NiX₂(g), in eV", "methods_and_checks": ["r²SCAN+rVV10. Each value is one local removal from the lowest structure that a search found, with ligands from within 5 Å. What stays behind was only relaxed, so a value is an upper bound, and can jump by several eV between members with the atom that was within reach and how well its hole heals. All the methods share those structures, so their agreement doesn't make such a jump a trend in etching. None has been checked against a measurement. RPBE and rev-vdW-DF2 are single points on the r²SCAN+rVV10 structures and lattice, and of those only rev-vdW-DF2 has dispersion. The cell keeps the untreated lattice, so a modified layer can be strained. Energies have no zero-point, thermal or spin–orbit terms, and none is a barrier."], "members": [{"member": "F", "note": "Bonds cut: 4 Ni–Si and 2 Si–F. It had none of its 2 ligands, and took 2 from other atoms. Its own record lists a doubt.", "r²SCAN+rVV10": 6.83, "RPBE": 5.88, "rev-vdW-DF2": 6.82}, {"member": "Cl", "note": "Bonds cut: 4 Ni–Si and 2 Si–Cl. It had none of its 2 ligands, and took 2 from other atoms. Its own record lists a doubt.", "r²SCAN+rVV10": 4.88, "RPBE": 3.76, "rev-vdW-DF2": 4.96}, {"member": "Br", "note": "Bonds cut: 4 Ni–Si and 2 Si–Br. It had none of its 2 ligands, and took 2 from other atoms. Its own record lists a doubt.", "r²SCAN+rVV10": 4.62, "RPBE": 3.42, "rev-vdW-DF2": 4.68}, {"member": "I", "note": "Bonds cut: 4 Ni–Si, 2 Ni–Ni, 1 Ni–I and 2 Si–I. It had 1 of its 2 ligands, and took 1 from other atoms. Its own record lists a doubt.", "r²SCAN+rVV10": 5.13, "RPBE": 3.48, "rev-vdW-DF2": 5.06}], "agreement": {"margin": 0.03, "all methods": {"on_each_member's_sign": {"agree": 4, "disagree": 0}, "on_each_pair's_order": {"agree": 5, "disagree": 1}}, "RPBE against r²SCAN+rVV10": {"on_each_member's_sign": {"agree": 4, "disagree": 0}, "on_each_pair's_order": {"agree": 5, "disagree": 1}, "mean_difference": -1.23, "mean_absolute_difference_as_percent_of_the_mean_size": 22.9, "mean_absolute_difference_in_changes_between_members_as_percent_of_their_mean_size": 31.7}, "rev-vdW-DF2 against r²SCAN+rVV10": {"on_each_member's_sign": {"agree": 4, "disagree": 0}, "on_each_pair's_order": {"agree": 6, "disagree": 0}, "mean_difference": 0.015, "mean_absolute_difference_as_percent_of_the_mean_size": 1.0, "mean_absolute_difference_in_changes_between_members_as_percent_of_their_mean_size": 7.6}}}]}